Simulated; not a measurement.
{"series": "Adsorbed atoms at the B step (close-packed, with a triangular microfacet) on Ir(111)", "what_changes": "the guest", "about": "These values are gathered from the members' own records, and the series may have further members that aren't given here. A pair of members is compared in the methods that have both. The methods disagree on it if two put it in opposite orders, each by more than any stated margin, and it's otherwise too close to tell if one is within that margin. Signs are counted likewise. A percentage is null where the mean size is within the margin. Agreement between methods doesn't show that they're right.", "quantities": [{"quantity": "the binding to the step, in eV", "methods_and_checks": ["Single points in VASP on PBEsol's structures, each stretched to the method's own bulk lattice, at 0 K and with no reconstruction. The method missed our check of whether guests gather at steps: r²SCAN+rVV10 matched 27 of 29 observations on our usual k-mesh, but so does always guessing steps. The cell's size is the largest numerical error that we found. In PBEsol tests of guests on Cu, Mo and Ru, terraces about 1.5 times as wide moved the binding by 0.01 to 0.12 eV, which is 5 to 40% of those over 0.1 eV."], "members": [{"member": "C", "r²SCAN+rVV10": 0.13, "PBEsol": 0.19, "RPBE": 0.07}, {"member": "Cl", "r²SCAN+rVV10": 0.57, "PBEsol": 0.58, "RPBE": 0.65}, {"member": "F", "r²SCAN+rVV10": 0.5, "PBEsol": 0.56, "RPBE": 0.54}, {"member": "H", "note": "The single points leave forces of up to 0.41 eV/Å in RPBE, so relaxing further in that method would change the energy more than usual.", "r²SCAN+rVV10": 0.08, "PBEsol": 0.14, "RPBE": 0.08}, {"member": "N", "r²SCAN+rVV10": 0.43, "PBEsol": 0.38, "RPBE": 0.44}, {"member": "O", "r²SCAN+rVV10": 0.65, "PBEsol": 0.67, "RPBE": 0.71}], "agreement": {"margin": 0.05, "all methods": {"on_each_member's_sign": {"agree": 6, "disagree": 0}, "on_each_pair's_order": {"agree": 13, "disagree": 0, "too_close_to_tell": 2}}, "PBEsol against r²SCAN+rVV10": {"on_each_member's_sign": {"agree": 6, "disagree": 0}, "on_each_pair's_order": {"agree": 13, "disagree": 0, "too_close_to_tell": 2}, "mean_difference": 0.0267, "mean_absolute_difference_as_percent_of_the_mean_size": 11.0, "mean_absolute_difference_in_changes_between_members_as_percent_of_their_mean_size": 17.5}, "RPBE against r²SCAN+rVV10": {"on_each_member's_sign": {"agree": 6, "disagree": 0}, "on_each_pair's_order": {"agree": 14, "disagree": 0, "too_close_to_tell": 1}, "mean_difference": 0.0217, "mean_absolute_difference_as_percent_of_the_mean_size": 10.6, "mean_absolute_difference_in_changes_between_members_as_percent_of_their_mean_size": 21.5}}}]}